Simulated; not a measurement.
{"formula": "Y2CuGa3", "space_group": "Fmmm", "property": "orbital make-up of the electronic states", "method": {"name": "r²SCAN, with Löwdin's projections of the states", "program": "our DFT code", "known_error": "In our tests on 61 crystals, our DFT code and VASP agreed within 0.05 eV on a centre and 1 point on a share nine times in ten, but another choice of orbitals often changes a share by 10 to 60% of itself, and typically moves a centre by 0.1 eV, or by 0.3 for an early metal's d and 0.7 for a metal's p."}, "notes": ["Our DFT code projects the states on free atoms' orbitals, made orthogonal by Löwdin's method, and our own script averages over energy, so counts and shares are approximate.", "A shell's centre is the mean energy of the middle 80% of its filled states, over all its element's atoms, and its marks are the means around their 10% and 90% points. Its count includes its share of the bonds, so a formally empty shell has one too.", "Energies are from the Fermi level, and states are counted down to −12 eV, or −17 for Y 4d, Ga 4s and Ga 4p. A shell may have gaps between its marks, so its centre is a mean and needn't be a level. Weight in a distant band can pull a mark far out, and the centre too.", "Densities of states are of both spins, and are converged to about 5%, except beside narrow peaks and in dips. Those at the Fermi level are averaged over about 0.1 eV, so beside a steep edge they take in its tail.", "The rest of the states lies in shells that aren't named, such as most elements' outer s, or in no orbital, as between the atoms. Most metals' empty p shells aren't projected on, so their neighbours' counts and shares take in part of that weight.", "The d shell of Y is wide enough to take in part of the neighbours' states, so its weight in the filled states and at the Fermi level can be too high."], "structure": {"cell": {"a": 7.455, "b": 8.583, "c": 14.876}, "sites": [["Y", "8f", 0.25, 0.25, 0.25], ["Y", "8g", 0.2452, 0, 0], ["Cu", "8i", 0, 0, 0.1673], ["Ga", "8i", 0, 0, 0.3309], ["Ga", "16m", 0, 0.2473, 0.0848]], "relaxed_in": "r²SCAN", "starting_structure": "a guess, made by putting other elements into another crystal's structure, and relaxing or resizing it with learned potentials"}, "values": {"filled_shells": {"Y 4d": {"electrons_per_atom": 2.1, "centre_eV": -2.26, "lower_mark_eV": -6.6, "upper_mark_eV": -0.3}, "Cu 3d": {"electrons_per_atom": 9.7, "centre_eV": -3.26, "lower_mark_eV": -3.7, "upper_mark_eV": -2.6}, "Ga 4s": {"electrons_per_atom": 1.1, "centre_eV": -6.84, "lower_mark_eV": -8.9, "upper_mark_eV": -3.0}, "Ga 4p": {"electrons_per_atom": 2.4, "centre_eV": -2.58, "lower_mark_eV": -6.5, "upper_mark_eV": -0.6}}, "states_at_the_fermi_level_per_eV_per_atom": 0.47, "mean_states_per_eV_per_atom_in_ranges_from_the_fermi_level": {"−1.5 to 0 eV": 0.56, "−0.3 to 0 eV": 0.5, "0 to 0.3 eV": 0.49, "0 to 1.5 eV": 0.42}, "shares_at_the_fermi_level_percent": {"Y 4d": 58, "Ga 4p": 31, "Cu 3d": 5, "Ga 4s": 1, "the rest": 5}, "states_at_the_fermi_level_per_eV_per_atom_of_its_element": {"Y 4d": 0.81, "Cu 3d": 0.13, "Ga 4s": 0.011, "Ga 4p": 0.29}}, "ground_state": {"method": "r²SCAN", "program": "our DFT code", "energy_above_hull_meV_per_atom": 0, "magnetic_order": "none"}, "notes_on_the_results": {"notes": ["Within 1.5 eV of the Fermi level the density of states, per eV and atom and averaged over about 0.1 eV, is highest (0.68) at −0.85 eV. Within 1.5 eV of the Fermi level it is lowest (0.28) at the upper end of that range."]}, "run_times": {"this_property": ["Our DFT code, r²SCAN single point with density of states (12 atoms, 7×7×7 k-mesh, 13×13×13 k-mesh for the density of states): 40 s on 16 vCPUs (AMD EPYC)."]}}